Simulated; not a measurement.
{"formula": "K3LiOs2O9", "space_group": "P6_3/mmc", "property": "magnetic ground state among collinear orders", "method": {"name": "r²SCAN", "program": "dft", "known_error": "On oxides and halides that come out as metals without a U in our tests, it told rightly whether a magnet has a net moment or is an antiferromagnet in 25 of 44, and gave moments to 32 of 38 that have no magnetic order. Its competing phases and elements may have used any of our builds. Put on one zero, their energies agreed within 0.13 meV per atom in nine of ten, but about one magnetic run in fifty ended in another state."}, "notes": ["The moments are spins alone, and a site's is that within a sphere whose radius is about 0.4 of its atom's shortest bond. That holds only a third to three quarters of a 4d or 5d ion's spin.", "A label such as O2 counts that element's sites, in the structure's order.", "The values with spin–orbit coupling rest on a further run, with no atom moved and the spins started along c. All the others leave it out.", "The polarisation is averaged over about 0.1 eV.", "Without a U, r²SCAN can turn an insulating oxide or halide with moments into a metal.", "The magnetic orders were compared without spin–orbit coupling, which is strong on Os, and can change which is lowest.", "r²SCAN can give a metal moments that are too large, or that the real one lacks, and can choose the wrong order."], "caution": "Some of these results are doubtful; see the notes after them.", "values": {"magnetic_order": "ferromagnetic", "kind_of_order_is_decided_in_this_method": true, "net_moment_μB_per_formula_unit": 2.0, "magnetisation_T": 0.12, "site_moments_μB": {"Os": 0.39, "O2": 0.09}, "spin_polarisation_at_fermi_level_percent": 100, "whole_band_gap_of_the_insulating_spin_eV": 1.73, "with_spin_orbit": {"sizes_of_spin_moments_μB": {"Os": 0.36}, "net_spin_moment_μB_per_formula_unit": 1.89}, "without_it_on_the_same_k_points": {"sizes_of_spin_moments_μB": {"Os": 0.39}, "net_spin_moment_μB_per_formula_unit": 2.0}, "list_of_orders": [{"order": "parallel spins", "energy_meV_per_magnetic_atom": 0}, {"order": "spins opposed in none of the Os–Os pairs at 2.88 Å and 1/3 at 5.23 Å", "energy_meV_per_magnetic_atom": 11.7}, {"order": "spins opposed in none of the Os–Os pairs at 2.88 Å and 2/3 at 5.23 Å", "energy_meV_per_magnetic_atom": 21}, {"order": "spins opposed in none of the Os–Os pairs at 2.88 Å and all at 5.23 Å", "energy_meV_per_magnetic_atom": 34}, {"order": "spins opposed in all of the Os–Os pairs at 2.88 Å and none at 5.23 Å (0.3 μB on Os)", "energy_meV_per_magnetic_atom": 74}]}, "structure": {"cell": {"a": 5.83, "c": 13.772}, "sites": [["K", "2b", 0, 0, 0.25], ["K", "4f", "1/3", "2/3", 0.1037], ["Li", "2a", 0, 0, 0], ["Os", "4f", "1/3", "2/3", 0.6455], ["O", "6h", 0.528, 0.056, 0.25], ["O", "12k", 0.1773, 0.3546, 0.5846]], "relaxed_in": "r²SCAN", "starting_structure": "a guess, made by putting other elements into another crystal's structure, and relaxing or resizing it with learned potentials"}, "ground_state": {"method": "r²SCAN", "program": "dft", "energy_above_hull_meV_per_atom": 0}, "notes_on_the_results": {"notes": ["By their coarse meshes of k-points, the list's energies can be several meV off.", "This is the lowest state found from 12 collinear starts. The list's distances and energies, per Os, are from rougher runs with fewer k-points, on the structure relaxed from parallel spins. With the two compared states relaxed and with the full k-points, the best other state lies 5.2 meV per Os higher. The list leaves out further states, from +84 up.", "The Os ions lie on a symmetry axis and, by a rough count from the net moment, may have their d level partly filled. Uniform strains that split it led to no clearly lower state, but no run started from a Jahn–Teller distortion that alternates from ion to ion. So r²SCAN could have missed a gap that needs such a distortion, or an order of the orbitals or charges.", "The ground state's Fermi level lies about 0.5 eV above a gap of about 1.0 eV, with 4 electrons between them for every 30 atoms. It is a half-metal, with its gap in the minority spin."]}}